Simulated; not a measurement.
{"formula": "CoNi2Be3", "space_group": "Cmmm", "property": "orbital make-up of the electronic states", "method": {"name": "r²SCAN, with Löwdin's projections of the states", "program": "our DFT code", "known_error": "In our tests on 61 crystals, our DFT code and VASP agreed within 0.05 eV on a centre and 1 point on a share nine times in ten, but another choice of orbitals often changes a share by 10 to 60% of itself, and typically moves a centre by 0.1 eV, or by 0.3 for an early metal's d and 0.7 for a metal's p."}, "notes": ["Our DFT code projects the states on free atoms' orbitals, made orthogonal by Löwdin's method, and our own script averages over energy, so counts and shares are approximate.", "A shell's centre is the mean energy of the middle 80% of its filled states, over all its element's atoms, and its marks are the means around their 10% and 90% points. Its count includes its share of the bonds, so a formally empty shell has one too.", "Energies are from the Fermi level, and states are counted down to −12 eV. A shell may have gaps between its marks, so its centre is a mean and needn't be a level. Weight in a distant band can pull a mark far out, and the centre too.", "Densities of states are of both spins, and are converged to about 5%, except beside narrow peaks and in dips. Those at the Fermi level are averaged over about 0.1 eV, so beside a steep edge they take in its tail.", "The rest of the states lies in shells that aren't named, such as most elements' outer s, or in no orbital, as between the atoms. Most metals' empty p shells aren't projected on, so their neighbours' counts and shares take in part of that weight."], "values": {"filled_shells": {"Co 3d": {"electrons_per_atom": 7.9, "centre_eV": -1.67, "lower_mark_eV": -3.9, "upper_mark_eV": -0.6}, "Ni 3d": {"electrons_per_atom": 8.8, "centre_eV": -2.3, "lower_mark_eV": -4.2, "upper_mark_eV": -1.0}}, "states_at_the_fermi_level_per_eV_per_atom": 0.22, "mean_states_per_eV_per_atom_in_ranges_from_the_fermi_level": {"−1.5 to 0 eV": 1.08, "−0.3 to 0 eV": 0.34, "0 to 0.3 eV": 0.17, "0 to 1.5 eV": 0.31}, "shares_at_the_fermi_level_percent": {"Ni 3d": 40, "Co 3d": 33, "the rest": 27}, "states_at_the_fermi_level_per_eV_per_atom_of_its_element": {"Co 3d": 0.44, "Ni 3d": 0.27}}, "structure": {"cell": {"a": 3.648, "b": 10.942, "c": 5.156}, "sites": [["Co", "4i", 0, 0.3348, 0], ["Ni", "2a", 0, 0, 0], ["Ni", "2d", 0, 0, 0.5], ["Ni", "4j", 0, 0.3343, 0.5], ["Be", "4l", 0, 0.5, 0.2442], ["Be", "8n", 0, 0.1687, 0.2421]], "relaxed_in": "r²SCAN", "starting_structure": "a guess, made by putting other elements into another crystal's structure, and relaxing or resizing it with learned potentials"}, "ground_state": {"method": "r²SCAN", "program": "our DFT code", "energy_above_hull_meV_per_atom": 0, "magnetic_order": "none"}, "notes_on_the_results": {"notes": ["Within 1.5 eV of the Fermi level the density of states, per eV and atom and averaged over about 0.1 eV, is highest (1.86) at the lower end of that range. Within 1.5 eV of the Fermi level it is lowest (0.17) at +0.15 eV."]}, "run_times": {"this_property": ["Our DFT code, r²SCAN single point with density of states (12 atoms, 700 k-points, 4,693-point k-mesh for the density of states): 44 s on 16 vCPUs (Intel Xeon)."]}}